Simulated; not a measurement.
{"film": "amorphous In–Ga–Zn oxide (In:Ga:Zn = 1:2:1)", "defect": "a doubly ionised oxygen vacancy", "series": "Oxygen vacancies in whole cells of amorphous In–Ga–Zn oxides, from film to film", "method": "Plane-wave PAW DFT in our DFT code, at the one k-point (¼, ¼, ¼) and at the film's own fixed lattice. r²SCAN found the structures, with the middle of a smooth cutoff at 330 eV in the searches and then at 540 eV. HSE06, DD-PBE0 and HISS are single points at those structures, at 510 eV. DD-PBE0 has 1/ε∞ = 0.287 of exact exchange, by the film's calculated ε∞, and HISS is a double range-separated hybrid. An even number of electrons was relaxed without spin, and then tested for a lower magnetic state in r²SCAN, but not in the hybrids. \"HSE06, relaxed\" has each structure converged again in HSE06. The search alone was at the k-point (½, ½, ½). A site is named by the metals about its O in the perfect film. A vacancy's site is the O's place that is left over when all O are matched to those by the least movement. The vacancy was relaxed at every O, and again with each near O halfway into it. Further starts came from a learned potential, which relaxed nine hard shakes at every O, and annealed the 16 lowest sites for 16 ps at up to 900 K. The neutral vacancy was relaxed at every O and about the lowest ionised forms, with metals drawn together, but had no anneal of its own, which may raise the level. A neutral form counts only if it keeps its electrons, though one that gives them to the conduction band may lie lower. A minimum or a hop wasn't kept if its atoms that move over 0.5 Å (16 or more, for a neutral form) form a chain across the cell, and so join their own images. A glass can relax for good when it's disturbed. So at low or limiting minima the defect was undone and the film relaxed, and any gain of over 0.05 eV was added back there, and at each minimum that is nearer to that film than to the first. That test can miss a gain, so a low site may still owe some of its depth to one. It can also find a gain that a form hadn't taken, which puts that form too high. A vacancy's O was put back in its own place and in other holes, 24 of them for the lowest sites. Hops between those minima were then tried in rounds, the likeliest to carry the flow first, by nudged elastic bands, and each saddle was converged and relaxed down both sides. It gets the lesser of their gains, and lies no lower than either. A converged elastic band also joins its own ends, at its top, and a low one that failed to was run longer, with twice the images. A band can step over a narrow saddle or a gain, or pass through a minimum or a hop that spans the cell, and so may join its ends too low. A minimum's chain across the cell was counted from the first film. But once the search had ended, up to two refused minima of charge +2 were tested further, if they lay over 0.05 eV under the lowest and had no chain as counted from a film that had relaxed for good. Each was kept if it stayed that low after more tests for a gain, and also after allowing for its change against plain vacancies in a cell four times as large. A gain that those tests found was also added back at any kept minimum that is nearer to its film than to every earlier one. The long-range barrier is the top of the lowest way that was found from a site to its own periodic image, over the cell's lowest site, without the zero-point energy. The diffusivity D is that of one defect in equilibrium on the whole periodic network, as the mean of three axes. The search aims at the lowest way in any direction, so D is often that of one channel, which repeats from cell to cell. Rates are from harmonic transition-state theory with quantum modes and no thermal expansion, times Skodje and Truhlar's tunnelling factor for a parabolic barrier. A prefactor is one saddle's rate divided by exp(−barrier/kT), so it includes the zero-point energy, which the barrier leaves out. Every method's rate has r²SCAN's prefactor, in which any other mode within 15 cm⁻¹ of zero counts as 15. The modes are the whole cell's, at the search's settings. A site's share of the time includes its vibrations' free energy, and a rate from the lowest site counts only for that site's share. Only the sites and saddles that matter most were converged at 540 eV, and have their own hybrids and modes. The rest keep the search's energies, moved as those moved on average, though a hybrid can reorder them by a few tenths of an eV. A linear fit of ours, of the hybrids' energies to interatomic distances, then picked any further minima of charge +2 that a hybrid might put under the lowest, and up to three of those were converged too. One was passed over if it lay in another relaxed film, or if its own or a neighbour's undoing showed a gain in r²SCAN, or by that fit one of over half its depth in a hybrid. No value is the fit's. It also picked saddles to converge, where their assumed heights made a hybrid's way across seem too low or too high. A step's free energy is never taken as lower than that of either end. Where unconverged minima more than halved D in that way, the weightiest were converged too. A missed hop would make D too low, and a missed deeper site too high. A real film also has rarer and deeper sites than one cell, and other defects that trap, so fewer defects should move more slowly there. A formation energy has the Fermi level at the same method's conduction edge, with the atoms at rest, counts O from ½O₂ and H from ½H₂, and has Kumagai and Oba's correction for a charge's images, as the mean over the cell's converged structures at that charge. The level is the Fermi level at which the lowest forms that were found at the two charges tie, wherever they lie in the cell. It's counted from that edge, so one in the gap is negative. D is the vacancy's, as the net flow of O that it carries, and not a tracer's. D at the edge is for the Fermi level at the conduction edge, if the ionised vacancy freely becomes the cell's lowest neutral one, which is assumed not to move. That one's hops would raise it, and a lower neutral form would lower it. It leaves out the charge +1, and the change in vibrations between those two. In, Ga and Zn count as bonded to O within 2.65, 2.35 and 2.5 Å, and to H within 2.45, 2.2 and 2.25. A bond to O is broken or made if it passes that by 0.15 Å on both sides.", "film's_making": "The film is modelled by 8 cubic, periodic and stoichiometric cells of 171 atoms, with no surface and no hydrogen of their own. A learned potential cooled each from a melt, at 10 K/ps from 1,900 to 700 K, at no pressure. r²SCAN relaxed the cells to zero pressure, though a cube keeps a shear stress of about 1 GPa, and aged them: it put a vacancy (neutral, and +2) or a proton at each O, or a hydride beside each metal atom, relaxed, undid that and relaxed again, and kept any form that was over 0.04 eV lower with no O–O or metal–metal bond. A wider search can still find lower ones. A sputtered or ALD film isn't made so, and its structure may differ.", "known_errors": "An ionised vacancy's change fills much of so small a cell, so one cell's figures are rough. In six cells of different compositions, r²SCAN's search went on with more starts at every O, about 65% more hops and a longer anneal at 1,000 K. That found a lower way across in three, by 0.10 to 0.32 eV, and moved the barrier by 0.13 eV (root mean square; 9%) and D at 300 °C by 0.9 of a decade. In 12 cells the lowest site and the two weightiest saddles were converged again in a cell eight times as large, in r²SCAN at the lower cutoff and with no new search. The heights of 19 saddles moved by 0.27 eV (root mean square; 19% of the mean barrier), and by up to 0.8, while 5 didn't converge. None of those cells was of lowered density. A minimum that is nearer to several relaxed films than to the first takes the greatest of their gains, which may be too much. At the search's own sites every method takes r²SCAN's gain, which the lowest has in about a third of the cells. Some of a site's depth in a hybrid may be a gain of the film's that r²SCAN lacks. The remaining tests were of single hops in such films. At the full cutoff and with opposite finite differences, 12 hops' r²SCAN prefactors moved by 0.08 of a decade (root mean square; 20%), but the harmonic approximation itself wasn't tested. At the same structures, 31 r²SCAN barriers differed in VASP by 0.05 eV (root mean square; 6%). Against the RPA at the same structures, 36 barriers of defects with H were on average 12% lower in r²SCAN, and 7 to 8% in HSE06 and DD-PBE0, while HISS's scattered by 12%. For 24 of bare vacancies, the root mean square difference was 5% in HSE06 and DD-PBE0, 10% in r²SCAN and 14% in HISS.", "lab_check": "We found no measured barrier or rate that is known to be this defect's, so these values are unchecked. Models of films' anneals and transistors' drift that were built on like calculations have missed their tests against measurements.", "cell": {"name": "cell 5", "atoms": "In18 Ga36 Zn18 O99", "side_Å": 13.03, "film's_density_g/cm³": 5.66, "defects_per_cm³": "5e+20"}, "search": "753 relaxations and 630 tried hops gave 584 minima and 371 saddles that were kept. Of those, 6 sites and 9 tops were converged at 540 eV and kept, which in r²SCAN at 300 °C have 98% of the defect's time and 84% of the resistance. The main ones are given.", "lowest_sites": [{"site": "O 123 (Ga2Zn2)", "film's_change": {"furthest_move": "Zn by 1.29 Å", "move_over_0.5_Å": "3 Zn, 6 O, 1 In and 2 Ga", "bonds_broken": "1 In–O, 1 Ga–O and 3 Zn–O", "bonds_made": "2 In–O, 3 Ga–O and 2 Zn–O"}, "over_the_lowest_eV": {"r²SCAN": 0.0, "HSE06": 0.02, "DD-PBE0": 0.03, "HISS": 0.06, "HSE06, relaxed": 0.02}, "share_of_the_defect's_time_in_r²SCAN": {"100 °C": "85%", "400 °C": "67%"}, "notes": ["Here or in a minimum beside it the film itself has relaxed for good, for which 0.09 eV, from the search, was added to every method's energy."]}, {"site": "O 115 (Ga2Zn2)", "film's_change": {"furthest_move": "O by 1.37 Å", "move_over_0.5_Å": "13 O, 1 In, 4 Zn and 2 Ga", "bonds_broken": "3 In–O, 3 Ga–O and 6 Zn–O", "bonds_made": "5 In–O, 1 Ga–O and 7 Zn–O"}, "over_the_lowest_eV": {"r²SCAN": 0.01, "HSE06": 0.0, "DD-PBE0": 0.0, "HISS": 0.01, "HSE06, relaxed": 0.0}, "share_of_the_defect's_time_in_r²SCAN": {"100 °C": "13%", "400 °C": "16%"}, "notes": ["Here or in a minimum beside it the film itself has relaxed for good, for which 0.21 eV, from the search, was added to every method's energy."]}, {"site": "O 125 (InGa2Zn)", "film's_change": {"furthest_move": "Zn by 1.58 Å", "move_over_0.5_Å": "1 Zn, 1 O and 1 In", "bonds_broken": "1 Ga–O and 2 Zn–O", "bonds_made": "1 In–O and 1 Zn–O"}, "over_the_lowest_eV": {"r²SCAN": 0.19, "HSE06": 0.09, "DD-PBE0": 0.06, "HISS": 0.0, "HSE06, relaxed": 0.08}, "share_of_the_defect's_time_in_r²SCAN": {"100 °C": "0%", "400 °C": "0%"}, "notes": ["Here or in a minimum beside it the film itself has relaxed for good, for which 0.10 eV, from the search, was added to every method's energy."]}], "lowest_way_across_in_r²SCAN": {"steps": 21, "sites": "O 103 (InGa2Zn), O 125 (InGa2Zn), O 130 (Ga3Zn), O 128 (In2GaZn), O 115 (Ga2Zn2), O 131 (Ga2), O 103 (InGa2Zn)"}, "limiting_steps": [{"step": "O moves into the vacancy", "top": "a saddle", "sites": ["Ga2", "InGa2Zn"], "film's_change": {"furthest_move": "Ga by 2.02 Å", "move_over_0.5_Å": "1 Ga, 5 O, 1 In and 1 Zn", "bonds_broken": "2 In–O, 1 Ga–O and 2 Zn–O", "bonds_made": "2 In–O and 1 Ga–O"}, "moving_O's_metals": "Ga at 1.85 Å (4 O), Ga at 1.95 Å (5 O), Zn at 2.32 Å (5 O)", "imaginary_wavenumber_cm⁻¹": 100, "over_the_lowest_site_eV": {"r²SCAN": 1.54, "HSE06": 1.52, "DD-PBE0": 1.53, "HSE06, relaxed": 1.52}, "prefactor_from_r²SCAN's_lowest_site_THz": {"100 °C": 5.4, "200 °C": 6.2, "300 °C": 6.7, "400 °C": 7.0}, "share_of_the_network's_resistance_in_r²SCAN": {"100 °C": "50%", "400 °C": "14%"}, "sets_the_barrier_in": ["r²SCAN"]}, {"step": "O moves into the vacancy", "top": "a saddle", "sites": ["Ga3Zn", "InGaZn2"], "O_moves_Å": 1.96, "film's_change": {"furthest_move": "O by 1.96 Å", "move_over_0.5_Å": "8 O, 3 Zn and 1 Ga", "bonds_broken": "1 In–O, 1 Ga–O and 5 Zn–O", "bonds_made": "2 In–O, 2 Ga–O and 2 Zn–O"}, "moving_O's_metals": "Ga at 1.80 Å (4 O), Zn at 1.88 Å (4 O)", "imaginary_wavenumber_cm⁻¹": 113, "over_the_lowest_site_eV": {"r²SCAN": 1.71, "DD-PBE0": 1.73, "HISS": 1.86, "HSE06, relaxed": 1.68}, "prefactor_from_r²SCAN's_lowest_site_THz": {"100 °C": 41.0, "200 °C": 44.0, "300 °C": 45.0, "400 °C": 46.0}, "share_of_the_network's_resistance_in_r²SCAN": {"100 °C": "4%", "400 °C": "21%"}}, {"step": "the film rearranges about the defect", "top": "a saddle", "sites": ["Ga2", "InGa2Zn"], "O_moves_Å": 1.2, "film's_change": {"furthest_move": "Ga by 2.17 Å", "move_over_0.5_Å": "1 Ga and 7 O", "bonds_broken": "1 In–O, 2 Ga–O and 2 Zn–O", "bonds_made": "1 In–O, 1 Ga–O and 1 Zn–O"}, "moving_O's_metals": "Ga at 1.86 Å (4 O), Ga at 1.96 Å (5 O), Zn at 2.22 Å (4 O)", "imaginary_wavenumber_cm⁻¹": 81, "over_the_lowest_site_eV": {"HSE06": 1.5, "DD-PBE0": 1.53, "HISS": 1.56, "HSE06, relaxed": 1.48}, "prefactor_from_r²SCAN's_lowest_site_THz": {"100 °C": 16.0, "200 °C": 20.0, "300 °C": 22.0, "400 °C": 24.0}, "share_of_the_network's_resistance_in_r²SCAN": {"100 °C": "18%", "400 °C": "13%"}}, {"step": "the film rearranges about the defect", "top": "a saddle", "sites": ["Ga2Zn2"], "O_moves_Å": 0.66, "film's_change": {"furthest_move": "Ga by 0.93 Å", "move_over_0.5_Å": "1 Ga and 3 O", "bonds_broken": "1 Ga–O", "bonds_made": "1 In–O and 1 Ga–O"}, "moving_O's_metals": "Ga at 1.87 Å (4 O), Ga at 2.00 Å (5 O)", "imaginary_wavenumber_cm⁻¹": 87, "over_the_lowest_site_eV": {"r²SCAN": 1.53, "HISS": 1.97}, "prefactor_from_r²SCAN's_lowest_site_THz": {"100 °C": 42.0, "200 °C": 36.0, "300 °C": 33.0, "400 °C": 31.0}, "share_of_the_network's_resistance_in_r²SCAN": {"100 °C": "2%", "400 °C": "3%"}, "sets_the_barrier_in": ["HSE06", "DD-PBE0", "HSE06, relaxed"]}, {"step": "the film rearranges about the defect", "top": "a saddle", "sites": ["In2Ga2"], "O_moves_Å": 0.8, "film's_change": {"furthest_move": "Ga by 1.58 Å", "move_over_0.5_Å": "1 Ga and 3 O", "bonds_broken": "2 Ga–O", "bonds_made": "1 Ga–O"}, "moving_O's_metals": "Ga at 1.88 Å (4 O), Ga at 2.07 Å (5 O), In at 2.23 Å (6 O)", "imaginary_wavenumber_cm⁻¹": 124, "over_the_lowest_site_eV": {"r²SCAN": 1.77, "HSE06": 1.67, "DD-PBE0": 1.7, "HSE06, relaxed": 1.66}, "prefactor_from_r²SCAN's_lowest_site_THz": {"100 °C": 6.3, "200 °C": 7.1, "300 °C": 7.6, "400 °C": 7.9}, "share_of_the_network's_resistance_in_r²SCAN": {"100 °C": "0%", "400 °C": "1%"}, "sets_the_barrier_in": ["HISS"]}], "long-range_barrier_eV": {"r²SCAN": 1.54}, "its_range_across_methods": {"eV": 0.28, "percent_of_their_mean": 17}, "that_barrier_plus_the_lowest_site's_formation_energy_eV": {"r²SCAN": 4.12, "HSE06": 4.47, "DD-PBE0": 5.47, "HISS": 5.56, "HSE06, relaxed": 4.54}, "plainly_relaxed_vacancies_over_the_lowest_site_in_r²SCAN_eV": {"least": 0.32, "median": 1.51}, "level_(+2/0)_between_the_lowest_forms,_from_the_conduction_edge_eV": {"r²SCAN": -0.02, "HSE06": -0.28, "DD-PBE0": -0.71, "HISS": -0.57, "HSE06, relaxed": -0.32}, "diffusivity": {"100 °C": {"log10_of_D_in_cm²/s": {"r²SCAN": -22.3, "HSE06": -22.4, "DD-PBE0": -23.2, "HISS": -25.0, "HSE06, relaxed": -22.3}, "range_in_decades": 2.7, "log10_of_D_at_the_edge": {"r²SCAN": -23.0, "HSE06": -29.3, "DD-PBE0": -41.8, "HISS": -39.3, "HSE06, relaxed": -30.3}}, "200 °C": {"log10_of_D_in_cm²/s": {"r²SCAN": -17.9, "HSE06": -17.9, "DD-PBE0": -18.4, "HISS": -19.9, "HSE06, relaxed": -17.8}, "range_in_decades": 2.1, "log10_of_D_at_the_edge": {"r²SCAN": -18.4, "HSE06": -23.2, "DD-PBE0": -33.0, "HISS": -31.0, "HSE06, relaxed": -24.0}}, "300 °C": {"log10_of_D_in_cm²/s": {"r²SCAN": -15.0, "HSE06": -15.0, "HISS": -16.6, "HSE06, relaxed": -14.9}, "range_in_decades": 1.6}, "400 °C": {"log10_of_D_in_cm²/s": {"r²SCAN": -12.9, "HSE06": -12.9, "DD-PBE0": -13.2, "HISS": -14.2, "HSE06, relaxed": -12.9}, "range_in_decades": 1.4, "log10_of_D_at_the_edge": {"r²SCAN": -13.3, "HSE06": -16.4, "DD-PBE0": -23.3, "HISS": -21.6, "HSE06, relaxed": -16.9}}}, "Arrhenius_fit_of_D": {"activation_energy_eV": {"r²SCAN": 1.56}, "log10_of_D0_in_cm²/s": {"r²SCAN": -1.3, "HSE06": -1.1, "DD-PBE0": -0.9, "HISS": -0.8, "HSE06, relaxed": -1.1}}, "notes": ["The defect was undone at 62 minima of charge +2, and gains of up to 0.40 eV were added back at 78 of all 584. Without that, r²SCAN's barrier in the search would be 1.73 eV and not 1.54.", "At 1 of the converged sites and tops the run in relaxed HSE06 failed or moved away, so the HSE06 single point stands in, plus the others' mean change on relaxing."], "run_times": ["rough r²SCAN relaxations of a search, in our DFT code, 235 runs (171 atoms): 56 to 1,221 s each on 4 vCPUs (AMD EPYC, Intel Xeon).", "rough r²SCAN searches for saddles, from guesses or nudged elastic bands, with their descents, in our DFT code, 232 runs (170 atoms): 219 to 6,337 s each on 4 vCPUs (AMD EPYC, Intel Xeon).", "rough r²SCAN nudged elastic bands with twice the images, and their saddles and descents, in our DFT code, 4 runs (170 atoms): 730 to 1,457 s each on 8 vCPUs (AMD EPYC, Intel Xeon).", "r²SCAN relaxation and single point, in our DFT code, 7 runs (170 atoms): 159 to 388 s each on 8 vCPUs (AMD EPYC, Intel Xeon).", "single points in HSE06, DD-PBE0, HISS, with the search for lower states, in our DFT code, 14 runs (170 atoms): 665 to 3,188 s each on 16 vCPUs (AMD EPYC, Intel Xeon).", "HSE06 relaxation and single point, in our DFT code, 6 runs (170 atoms): 342 to 1,945 s each on 16 vCPUs (AMD EPYC, Intel Xeon).", "the whole cell's rough r²SCAN force constants, by finite differences, in our DFT code, 11 runs (170 atoms): 6,084 to 32,913 s each on 4 vCPUs (AMD EPYC, Intel Xeon).", "HSE06 relaxation and single point, in our DFT code (170 atoms): 37 s on one H100.", "r²SCAN saddle search and single point, in our DFT code, 8 runs (170 atoms): 209 to 317 s each on 8 vCPUs (AMD EPYC, Intel Xeon).", "HSE06 saddle search and single point, in our DFT code, 7 runs (170 atoms): 719 to 3,024 s each on 16 vCPUs (AMD EPYC, Intel Xeon).", "the whole cell's rough r²SCAN force constants, by finite differences, in our DFT code, 3 runs (170 atoms): 132 to 178 s each on one H100.", "single points in HSE06, DD-PBE0, HISS, with the search for lower states, in our DFT code (170 atoms): 47 s on one H100.", "HSE06 saddle search and single point, in our DFT code (170 atoms): 31 s on one H100.", "the molecule O₂ in each method, in our DFT code (2 atoms): 88 s on one H200."]}